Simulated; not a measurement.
{"series": "O replaced by S, on bare monoclinic ZrO₂(-111)", "what_changes": "the coverage", "about": "These values are gathered from the members' own records, and the series may have further members that aren't given here. A pair of members is compared in the methods that have both. The methods disagree on it if two put it in opposite orders, each by more than any stated margin, and it's otherwise too close to tell if one is within that margin. Signs are counted likewise. A percentage is null where the mean size is within the margin. Agreement between methods doesn't show that they're right.", "quantities": [{"quantity": "the mean energy of O(surface) + H₂S(g) → S(surface) + H₂O(g), in eV", "methods_and_checks": ["r²SCAN+rVV10, on the lowest structures that a search on learned potentials and DFT's relaxations found. A mean or a change counts from the starting surface. RPBE, rev-vdW-DF2 and HSE06 are single points on the r²SCAN+rVV10 structures and lattice, and of those only rev-vdW-DF2 has dispersion. The cell keeps the untreated lattice, so a modified layer can be strained. Energies have no zero-point, thermal or spin–orbit terms, and none is a barrier. These values haven't been checked against measurements."], "members": [{"member": "0.8 per nm², or 1/3 for each (1×1) cell of the unreconstructed face", "note": "The added atoms lie on the surface, and break none of its back bonds.", "r²SCAN+rVV10": -0.47, "RPBE": -0.28, "rev-vdW-DF2": -0.36, "HSE06": -0.55}, {"member": "1.5 per nm², or 2/3 for each (1×1) cell of the unreconstructed face", "note": "The added atoms lie on the surface, and break none of its back bonds.", "r²SCAN+rVV10": -0.4, "RPBE": -0.22, "rev-vdW-DF2": -0.29, "HSE06": -0.47}, {"member": "3.0 per nm², or 4/3 for each (1×1) cell of the unreconstructed face", "note": "The added atoms lie on the surface, and break none of its back bonds.", "r²SCAN+rVV10": -0.17, "RPBE": 0.0, "rev-vdW-DF2": -0.08, "HSE06": -0.23}, {"member": "5.3 per nm², or 7/3 for each (1×1) cell of the unreconstructed face", "note": "The added atoms lie on the surface, and break none of its back bonds.", "r²SCAN+rVV10": 0.1, "RPBE": 0.28, "rev-vdW-DF2": 0.16, "HSE06": 0.07}, {"member": "6.8 per nm², or 3 for each (1×1) cell of the unreconstructed face", "note": "The added atoms lie on the surface, and break none of its back bonds.", "r²SCAN+rVV10": 0.24, "RPBE": 0.4, "rev-vdW-DF2": 0.28, "HSE06": 0.21}, {"member": "10.5 per nm², or 14/3 for each (1×1) cell of the unreconstructed face", "note": "Back bonds broken in the cell, besides those of the atoms that were exchanged: 4. Added atoms that lie beneath a neighbour: 3. Atoms other than H, N, O, S and halogens that lie over 1.2 Å from the starting places that they best match: 2 Zr (up to 1.6 Å; 1 lifted by over 1.5 Å, and at most 1.5).", "r²SCAN+rVV10": 0.47, "RPBE": 0.54, "rev-vdW-DF2": 0.47, "HSE06": 0.43}], "agreement": {"margin": 0.03, "all methods": {"on_each_member's_sign": {"agree": 5, "disagree": 0, "too_close_to_tell": 1}, "on_each_pair's_order": {"agree": 15, "disagree": 0}}, "RPBE against r²SCAN+rVV10": {"on_each_member's_sign": {"agree": 5, "disagree": 0, "too_close_to_tell": 1}, "on_each_pair's_order": {"agree": 15, "disagree": 0}, "mean_difference": 0.158, "mean_absolute_difference_as_percent_of_the_mean_size": 51.4, "mean_absolute_difference_in_changes_between_members_as_percent_of_their_mean_size": 9.7}, "rev-vdW-DF2 against r²SCAN+rVV10": {"on_each_member's_sign": {"agree": 6, "disagree": 0}, "on_each_pair's_order": {"agree": 15, "disagree": 0}, "mean_difference": 0.0683, "mean_absolute_difference_as_percent_of_the_mean_size": 22.2, "mean_absolute_difference_in_changes_between_members_as_percent_of_their_mean_size": 11.5}, "HSE06 against r²SCAN+rVV10": {"on_each_member's_sign": {"agree": 6, "disagree": 0}, "on_each_pair's_order": {"agree": 15, "disagree": 0}, "mean_difference": -0.0517, "mean_absolute_difference_as_percent_of_the_mean_size": 16.8, "mean_absolute_difference_in_changes_between_members_as_percent_of_their_mean_size": 5.7}}}, {"quantity": "the rise of the vacuum level over the slab's inside, in eV", "methods_and_checks": [{"for": ["0.8 per nm², or 1/3 for each (1×1) cell of the unreconstructed face", "1.5 per nm², or 2/3 for each (1×1) cell of the unreconstructed face", "3.0 per nm², or 4/3 for each (1×1) cell of the unreconstructed face", "5.3 per nm², or 7/3 for each (1×1) cell of the unreconstructed face", "6.8 per nm², or 3 for each (1×1) cell of the unreconstructed face"], "about": "r²SCAN+rVV10, on the lowest structures that a search on learned potentials and DFT's relaxations found. A mean or a change counts from the starting surface. RPBE, rev-vdW-DF2 and HSE06 are single points on the r²SCAN+rVV10 structures and lattice, and of those only rev-vdW-DF2 has dispersion. The cell keeps the untreated lattice, so a modified layer can be strained. Energies have no zero-point, thermal or spin–orbit terms, and none is a barrier. These values haven't been checked against measurements."}, {"for": ["10.5 per nm², or 14/3 for each (1×1) cell of the unreconstructed face"], "about": "r²SCAN+rVV10, on the lowest structures that a search on learned potentials and DFT's relaxations found. A mean or a change counts from the starting surface. RPBE, rev-vdW-DF2 and HSE06 are single points on the r²SCAN+rVV10 structures and lattice, and of those only rev-vdW-DF2 has dispersion. The cell keeps the untreated lattice, so a modified layer can be strained. Energies have no zero-point, thermal or spin–orbit terms, and none is a barrier. These values haven't been checked against measurements. A rebuilt layer's shift of levels depends on the structure that its search ended in, which all the methods share. In 76 such layers a second search moved it by a mean 22% (0.24 eV) in r²SCAN+rVV10, and by up to 2 eV, with a change of sign. It moved 78 plain overlayers' shifts by a mean 4%, and seven of those by 0.05 to 0.5 eV."}], "members": [{"member": "0.8 per nm², or 1/3 for each (1×1) cell of the unreconstructed face", "r²SCAN+rVV10": 0.27, "RPBE": 0.27, "rev-vdW-DF2": 0.25, "HSE06": 0.28}, {"member": "1.5 per nm², or 2/3 for each (1×1) cell of the unreconstructed face", "r²SCAN+rVV10": 0.51, "RPBE": 0.5, "rev-vdW-DF2": 0.46, "HSE06": 0.52}, {"member": "3.0 per nm², or 4/3 for each (1×1) cell of the unreconstructed face", "r²SCAN+rVV10": 0.94, "RPBE": 0.92, "rev-vdW-DF2": 0.84, "HSE06": 0.96}, {"member": "5.3 per nm², or 7/3 for each (1×1) cell of the unreconstructed face", "r²SCAN+rVV10": 1.39, "RPBE": 1.35, "rev-vdW-DF2": 1.23, "HSE06": 1.41}, {"member": "6.8 per nm², or 3 for each (1×1) cell of the unreconstructed face", "r²SCAN+rVV10": 1.55, "RPBE": 1.51, "rev-vdW-DF2": 1.38, "HSE06": 1.58}, {"member": "10.5 per nm², or 14/3 for each (1×1) cell of the unreconstructed face", "r²SCAN+rVV10": 1.26, "RPBE": 1.24, "rev-vdW-DF2": 1.11, "HSE06": 1.26}], "agreement": {"margin": 0.03, "all methods": {"on_each_member's_sign": {"agree": 6, "disagree": 0}, "on_each_pair's_order": {"agree": 15, "disagree": 0}}, "RPBE against r²SCAN+rVV10": {"on_each_member's_sign": {"agree": 6, "disagree": 0}, "on_each_pair's_order": {"agree": 15, "disagree": 0}, "mean_difference": -0.0217, "mean_absolute_difference_as_percent_of_the_mean_size": 2.2, "mean_absolute_difference_in_changes_between_members_as_percent_of_their_mean_size": 3.1}, "rev-vdW-DF2 against r²SCAN+rVV10": {"on_each_member's_sign": {"agree": 6, "disagree": 0}, "on_each_pair's_order": {"agree": 15, "disagree": 0}, "mean_difference": -0.108, "mean_absolute_difference_as_percent_of_the_mean_size": 11.0, "mean_absolute_difference_in_changes_between_members_as_percent_of_their_mean_size": 12.1}, "HSE06 against r²SCAN+rVV10": {"on_each_member's_sign": {"agree": 6, "disagree": 0}, "on_each_pair's_order": {"agree": 15, "disagree": 0}, "mean_difference": 0.015, "mean_absolute_difference_as_percent_of_the_mean_size": 1.5, "mean_absolute_difference_in_changes_between_members_as_percent_of_their_mean_size": 2.0}}}]}